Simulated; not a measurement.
{"material": "P4₂/mnm GeO₂(101) on R-3m B₆O(10-11)", "family": "junctions of semiconductors and insulators", "design": {"substrate": "B6O", "film": "GeO2", "fit": 1}, "method": "One abrupt interface between two stoichiometric slabs in vacuum, at 0 K, with the film strained to the substrate. Indices are on the axes of each space group's standard setting. Each crystal was relaxed beforehand in r²SCAN+rVV10 in VASP. The learned potential PET-MAD ranked its faces and endings, and with D3 chose the arrangement, and but for magnetic metals and some other magnets set the film's thinning and inner displacements and each slab's far face, which DFT holds as they are. r²SCAN+rVV10 in our DFT code (PAW, 480 eV, dipole correction) relaxed up to 6 Å on each side of the interface, and the same atoms of each slab alone, for up to three pairs of endings. The values are those of the pair with the highest work of separation less the cost of its two cuts, which is the potential's less what the bare slabs gain in DFT. Band edges are those of the unstrained bulk crystals in HSE06, plus any spin–orbit shift from r²SCAN in VASP, lined up by the atoms' potentials in each slab's middle, and followed to the interface along any field there.", "check_against_measurements": {"summary": "The valence offsets were compared with published measurements on 103 pairs, whatever face was measured, and the conduction offsets on 40, many of them derived from measured gaps. They were 0.91 and 0.93 eV off (root mean square). Half of the valence offsets were within 0.38 eV, but 19 missed by over 1 eV, and the worst by 3.9 eV. Sorted afterwards, those with a face that is said to be made neutral by a partly filled plane, or with a warning of a field, did no better than predicting no change, and those with a gap of over 6 eV were about 1.2 eV off. The work and the dipole are unchecked. About a fifth of the library was added after this comparison: most of its magnets, ordered alloys and semimetals, every crystal of over 24 atoms, and those with Pr, Nd or a noble gas.", "properties": {"valence offset": {"bar": "missed, with a mean error in a change of 0.92 eV, against a bar of 0.35 and 1.76 for predicting no change", "least_change_taken_as_resolved": "0.95 eV"}, "conduction offset": {"bar": "missed, with a mean error in a change of 0.70 eV, against a bar of 0.35 and 1.42 for predicting no change", "least_change_taken_as_resolved": "0.95 eV"}}}, "warnings": ["Nothing tests how far the two crystals would react in time, or whether this interface could be grown. Other faces, endings or oxygen contents can give very different values."], "caution": "Some of these results are doubtful; see the notes after them.", "substrate": {"formula": "B6O", "space_group": "R-3m", "lattice_lengths_A": [5.373, 5.373, 12.259], "face": "(10-11)", "cells_in_the_ending": 1, "outer_planes_before_relaxing": "B₂O, B₂ at 0.8 Å, B₄ at 1.6 Å, B₂ at 2.5 Å", "on_the_relaxed_bare_face": "each element's outermost atom lies at a depth of 0.0 Å for O and 0.3 Å for B", "hse06_gap_eV": 2.8, "r2scan_rvv10_gap_without_spin_orbit_coupling_eV": 2.11, "spin_orbit_coupling_included": false, "bare_ionisation_energy_eV": 6.8, "bare_electron_affinity_eV": 3.99}, "film": {"formula": "GeO2", "space_group": "P4_2/mnm", "lattice_lengths_A": [4.4, 4.4, 2.875], "face": "(101)", "cells_in_the_ending": 1, "outer_planes_before_relaxing": "O₂, Ge₂ at 0.7 Å, O₂ at 1.5 Å, O₂ at 2.4 Å", "on_the_relaxed_bare_face": "each element's outermost atom lies at a depth of 0.0 Å for O and 0.9 Å for Ge", "note": "The lattice lengths are the unstrained crystal's, and the bare levels the strained film's.", "hse06_gap_eV": 3.75, "r2scan_rvv10_gap_without_spin_orbit_coupling_eV": 2.51, "spin_orbit_coupling_included": true, "bare_ionisation_energy_eV": 8.52, "bare_electron_affinity_eV": 4.77}, "fit": "2 cells of GeO₂(101) on 2 of B₆O(10-11), with [10-1] along [1-210], in 47.0 Å² and 208 atoms; the film is strained by +2.2% and −0.7% in the plane and −0.4% along its normal", "values": {"valence_offset_eV": -2.15, "conduction_offset_eV": -1.2, "work_of_separation_J_per_m2": 3.62, "shortest_distance_across_A": 1.42, "interface_dipole_eV": -0.43, "alignment": "staggered (type II), with the lower conduction edge in GeO₂ and the higher valence edge in B₆O"}, "standard_errors": {}, "definitions": {"valence_offset_eV": "The film's valence edge less the substrate's.", "conduction_offset_eV": "The film's conduction edge less the substrate's.", "work_of_separation_J_per_m2": "The energy to part the interface into two relaxed slabs, with the film still strained.", "shortest_distance_across_A": "The shortest distance between an atom of the substrate and one of the film.", "interface_dipole_eV": "How far joining raises the film's levels against the substrate's, from where a common vacuum level puts them."}, "search": ["the learned potential PET-MAD, with D3's dispersion, relaxed 32 placings, and has a work of separation of 3.67 J/m² for this one", "B₆O ends, before relaxing and in one cell of its face, in B₂O, B₂ at 0.8 Å, B₄ at 1.6 Å, B₂ at 2.5 Å", "GeO₂ ends, before relaxing and in one cell of its face, in O₂, Ge₂ at 0.7 Å, O₂ at 1.5 Å, O₂ at 2.4 Å"], "other_endings": [], "bonding": "shortest distance across 1.42 Å (O–B, the film's atom first); contacts within 1.17 times their covalent radii and 0.7 Å of both atoms' shortest: O–B 6.4 per nm² at 1.42–1.50 Å, Ge–O 4.3 per nm² at 1.96–2.04 Å, Ge–B 2.1 per nm² at 2.02 Å", "structure": {"cell_A": [[-2.813, 4.577, 0.0], [-7.448, -4.577, 0.0], [0.0, 0.0, 50.4]], "symbols": "O B B B B B B B B B B B B O O B B B B B B B B B B B B O O B B B B B B B B B B B B O O B B B B B B B B B B B B O O B B B B B B B B B B B B O O B B B B B B B B B B B B O O B B B B B B B B B B B B O O B B B B B B B B B B B B O O O Ge Ge O O O O Ge Ge O O O O Ge Ge O O O O Ge Ge O O O O Ge Ge O O O O Ge Ge O O O O Ge Ge O O O O Ge Ge O O O O Ge Ge O O O O Ge Ge O O O O Ge Ge O O O O Ge Ge O O O O Ge Ge O O O O Ge Ge O O O O Ge Ge O O O O Ge Ge O O", "substrate_atoms": 112, "positions_from_the_learned_potential_A": [[-4.48, 0.4, 7.31], [-7.52, -1.47, 7.62], [-1.44, 2.27, 7.61], [-8.98, -0.62, 8.02], [-7.42, -3.16, 8.02], [-6.46, -1.87, 8.91], [-7.4, -0.34, 8.91], [-2.48, 2.68, 8.92], [-1.55, 1.15, 8.92], [-7.47, -3.1, 9.8], [-8.95, -0.69, 9.8], [-7.46, -1.43, 10.31], [-1.53, 2.21, 10.35], [-4.45, 0.42, 10.56], [-6.82, -1.04, 11.6], [-2.27, 1.76, 11.8], [-3.81, 0.81, 11.84], [-3.79, 2.48, 12.37], [-2.31, 0.08, 12.37], [-1.34, 1.28, 13.24], [-2.27, 2.8, 13.24], [-7.1, -3.32, 13.26], [-8.98, -0.26, 13.26], [-2.33, 0.06, 14.13], [-3.81, 2.47, 14.13], [-2.31, 1.73, 14.66], [-3.85, 0.79, 14.7], [-6.75, -1.0, 14.89], [-1.69, 2.12, 15.95], [-4.59, 0.33, 16.15], [-6.13, -0.61, 16.19], [-0.98, 1.06, 16.72], [-2.31, 3.23, 16.72], [-8.79, -0.14, 17.59], [-6.91, -3.2, 17.59], [-7.1, -0.17, 17.61], [-6.17, -1.68, 17.61], [-2.33, 3.22, 18.48], [-1.0, 1.04, 18.48], [-4.63, 0.31, 19.01], [-6.17, -0.64, 19.05], [-1.62, 2.16, 19.24], [-4.0, 0.7, 20.3], [-6.89, -1.08, 20.5], [-8.43, -2.02, 20.51], [-8.42, -0.34, 21.02], [-6.97, -2.76, 21.09], [-6.0, -1.59, 21.98], [-6.92, -0.02, 21.9], [-1.97, 3.02, 21.85], [-1.1, 1.5, 21.92], [-7.07, -2.82, 22.88], [-8.52, -0.34, 22.74], [-6.99, -0.98, 23.33], [-8.61, -1.98, 23.34], [-3.81, 0.74, 23.58], [-9.61, 0.4, 7.31], [-5.2, 3.11, 7.62], [-6.57, 2.27, 7.61], [-3.85, -0.62, 8.02], [-5.1, 1.42, 8.02], [-4.14, 2.71, 8.91], [-2.27, -0.34, 8.91], [-4.8, -1.9, 8.92], [-6.68, 1.15, 8.92], [-5.15, 1.48, 9.8], [-3.82, -0.69, 9.8], [-5.14, 3.15, 10.31], [-3.85, -2.36, 10.35], [-9.58, 0.42, 10.56], [-4.5, 3.54, 11.6], [-7.4, 1.76, 11.8], [-8.94, 0.81, 11.84], [-6.11, -2.1, 12.37], [-7.44, 0.08, 12.37], [-6.47, 1.28, 13.24], [-4.59, -1.78, 13.24], [-4.78, 1.26, 13.26], [-3.85, -0.26, 13.26], [-7.46, 0.06, 14.13], [-6.13, -2.11, 14.13], [-7.44, 1.73, 14.66], [-8.98, 0.79, 14.7], [-4.44, 3.58, 14.89], [-6.82, 2.12, 15.95], [-9.72, 0.33, 16.15], [-3.81, 3.96, 16.19], [-6.11, 1.06, 16.72], [-4.63, -1.35, 16.72], [-3.66, -0.14, 17.59], [-4.59, 1.38, 17.59], [-1.97, -0.17, 17.61], [-3.85, 2.9, 17.61], [-4.65, -1.36, 18.48], [-6.13, 1.04, 18.48], [-9.76, 0.31, 19.01], [-3.85, 3.94, 19.05], [-6.75, 2.16, 19.24], [-6.33, -3.85, 20.29], [-1.78, -1.08, 20.48], [-6.13, 2.54, 20.55], [-3.31, -0.38, 21.05], [-4.6, 1.82, 21.08], [-3.62, 3.08, 21.89], [-1.79, -0.02, 21.86], [-4.29, -1.62, 22.01], [-6.12, 1.48, 21.99], [-4.5, 1.83, 22.83], [-3.29, -0.38, 22.79], [-1.75, -0.97, 23.33], [-5.97, 2.54, 23.38], [-9.36, 0.53, 23.52], [-7.25, -3.2, 43.09], [-8.06, -0.54, 43.09], [-7.05, -1.66, 42.2], [-9.53, -0.03, 42.2], [-2.57, 2.98, 41.49], [-1.71, 0.36, 41.49], [-9.23, 0.46, 40.48], [-7.63, -1.7, 40.48], [-6.0, -2.39, 39.78], [-9.35, -1.3, 39.78], [-1.85, 1.56, 39.02], [-3.58, 3.65, 39.02], [-8.53, -0.89, 38.13], [-6.73, -2.94, 38.13], [-8.03, 0.81, 37.38], [-8.48, -2.62, 37.38], [-0.95, 0.21, 36.65], [-2.78, 2.23, 36.65], [-7.73, -2.24, 35.71], [-8.7, 0.31, 35.71], [-7.19, -0.56, 34.98], [-7.64, -3.99, 34.98], [-2.92, 3.41, 34.25], [-1.94, 0.86, 34.25], [-6.89, -3.61, 33.31], [-7.86, -1.06, 33.31], [-6.34, -1.93, 32.58], [-9.61, -0.78, 32.58], [-2.08, 2.04, 31.85], [-1.1, -0.51, 31.85], [-8.86, -0.4, 30.91], [-7.02, -2.43, 30.91], [-5.5, -3.3, 30.18], [-8.77, -2.15, 30.18], [-1.27, 0.67, 29.44], [-3.07, 2.73, 29.42], [-8.02, -1.78, 28.51], [-6.22, -3.77, 28.5], [-7.52, -0.04, 27.81], [-7.99, -3.55, 27.8], [-3.25, 3.88, 27.01], [-2.24, 1.35, 27.01], [-7.36, -3.16, 26.07], [-8.19, -0.6, 26.17], [-6.49, -1.61, 25.66], [-9.86, -0.33, 25.36], [-2.08, 2.52, 24.52], [-1.38, -0.24, 24.55], [-3.53, -0.91, 43.09], [-4.33, 1.75, 43.09], [-3.33, 0.63, 42.2], [-5.8, 2.26, 42.2], [-6.3, 0.7, 41.49], [-5.43, -1.93, 41.49], [-5.51, 2.75, 40.48], [-3.9, 0.59, 40.48], [-2.27, -0.1, 39.78], [-5.63, 0.99, 39.78], [-5.57, -0.73, 39.02], [-7.3, 1.36, 39.02], [-4.81, 1.39, 38.13], [-3.01, -0.65, 38.13], [-4.3, 3.1, 37.38], [-4.76, -0.33, 37.38], [-4.67, -2.08, 36.65], [-6.51, -0.06, 36.65], [-4.01, 0.05, 35.71], [-4.98, 2.6, 35.71], [-3.46, 1.73, 34.98], [-3.92, -1.7, 34.98], [-6.64, 1.13, 34.25], [-5.67, -1.43, 34.25], [-3.16, -1.32, 33.31], [-4.14, 1.23, 33.31], [-2.62, 0.36, 32.58], [-5.89, 1.51, 32.58], [-5.8, -0.24, 31.85], [-4.82, -2.8, 31.85], [-5.13, 1.89, 30.91], [-3.3, -0.14, 30.91], [-1.78, -1.01, 30.18], [-5.05, 0.14, 30.18], [-4.95, -1.6, 29.46], [-6.81, 0.43, 29.45], [-4.27, 0.53, 28.51], [-2.45, -1.49, 28.5], [-3.77, 2.2, 27.75], [-4.16, -1.22, 27.82], [-6.86, 1.62, 27.09], [-5.95, -0.9, 27.18], [-3.51, -0.77, 26.08], [-4.41, 1.74, 26.0], [-2.92, 0.85, 25.35], [-6.36, 2.07, 25.29], [-6.4, -0.33, 24.44], [-5.26, -2.57, 24.91]], "relaxed_positions_A": [[-4.48, 0.4, 7.31], [-7.52, -1.47, 7.62], [-1.44, 2.27, 7.61], [-8.98, -0.62, 8.02], [-7.42, -3.16, 8.02], [-6.46, -1.87, 8.91], [-7.4, -0.34, 8.91], [-2.48, 2.68, 8.92], [-1.55, 1.15, 8.92], [-7.47, -3.1, 9.8], [-8.95, -0.69, 9.8], [-7.46, -1.43, 10.31], [-1.53, 2.21, 10.35], [-4.45, 0.42, 10.56], [-6.82, -1.04, 11.6], [-2.27, 1.76, 11.8], [-3.81, 0.81, 11.84], [-3.79, 2.48, 12.37], [-2.31, 0.08, 12.37], [-1.34, 1.28, 13.24], [-2.27, 2.8, 13.24], [-7.1, -3.32, 13.26], [-8.98, -0.26, 13.26], [-2.33, 0.06, 14.13], [-3.81, 2.47, 14.13], [-2.31, 1.73, 14.66], [-3.85, 0.79, 14.7], [-6.75, -1.0, 14.89], [-1.69, 2.12, 15.95], [-4.59, 0.33, 16.15], [-6.13, -0.61, 16.19], [-0.98, 1.06, 16.72], [-2.31, 3.23, 16.72], [-8.79, -0.14, 17.59], [-6.91, -3.2, 17.59], [-7.1, -0.17, 17.61], [-6.17, -1.68, 17.61], [-2.33, 3.22, 18.48], [-1.0, 1.04, 18.48], [-4.63, 0.31, 19.01], [-6.17, -0.64, 19.05], [-1.62, 2.16, 19.24], [-4.01, 0.69, 20.31], [-6.9, -1.09, 20.51], [-8.44, -2.02, 20.52], [-8.43, -0.34, 21.04], [-6.98, -2.77, 21.11], [-6.0, -1.59, 21.99], [-6.93, -0.02, 21.92], [-1.97, 3.02, 21.87], [-1.09, 1.51, 21.95], [-7.05, -2.82, 22.92], [-8.51, -0.34, 22.76], [-6.98, -0.99, 23.35], [-8.6, -1.98, 23.37], [-3.8, 0.74, 23.62], [-9.61, 0.4, 7.31], [-5.2, 3.11, 7.62], [-6.57, 2.27, 7.61], [-3.85, -0.62, 8.02], [-5.1, 1.42, 8.02], [-4.14, 2.71, 8.91], [-2.27, -0.34, 8.91], [-4.8, -1.9, 8.92], [-6.68, 1.15, 8.92], [-5.15, 1.48, 9.8], [-3.82, -0.69, 9.8], [-5.14, 3.15, 10.31], [-3.85, -2.36, 10.35], [-9.58, 0.42, 10.56], [-4.5, 3.54, 11.6], [-7.4, 1.76, 11.8], [-8.94, 0.81, 11.84], [-6.11, -2.1, 12.37], [-7.44, 0.08, 12.37], [-6.47, 1.28, 13.24], [-4.59, -1.78, 13.24], [-4.78, 1.26, 13.26], [-3.85, -0.26, 13.26], [-7.46, 0.06, 14.13], [-6.13, -2.11, 14.13], [-7.44, 1.73, 14.66], [-8.98, 0.79, 14.7], [-4.44, 3.58, 14.89], [-6.82, 2.12, 15.95], [-9.72, 0.33, 16.15], [-3.81, 3.96, 16.19], [-6.11, 1.06, 16.72], [-4.63, -1.35, 16.72], [-3.66, -0.14, 17.59], [-4.59, 1.38, 17.59], [-1.97, -0.17, 17.61], [-3.85, 2.9, 17.61], [-4.65, -1.36, 18.48], [-6.13, 1.04, 18.48], [-9.76, 0.31, 19.01], [-3.85, 3.94, 19.05], [-6.75, 2.16, 19.24], [-6.33, -3.86, 20.3], [-1.78, -1.09, 20.49], [-6.13, 2.53, 20.56], [-3.31, -0.37, 21.07], [-4.6, 1.82, 21.09], [-3.63, 3.07, 21.91], [-1.79, -0.02, 21.88], [-4.29, -1.61, 22.02], [-6.12, 1.47, 22.0], [-4.51, 1.83, 22.86], [-3.29, -0.36, 22.81], [-1.75, -0.98, 23.35], [-5.98, 2.55, 23.39], [-9.34, 0.53, 23.58], [-7.26, -3.18, 43.11], [-8.06, -0.51, 43.11], [-7.05, -1.63, 42.22], [-9.53, -0.0, 42.22], [-2.58, 3.01, 41.51], [-1.71, 0.39, 41.51], [-9.23, 0.49, 40.5], [-7.63, -1.67, 40.5], [-6.0, -2.36, 39.8], [-9.36, -1.27, 39.8], [-1.85, 1.59, 39.04], [-3.58, 3.68, 39.04], [-8.53, -0.87, 38.15], [-6.73, -2.91, 38.15], [-8.03, 0.84, 37.4], [-8.49, -2.59, 37.4], [-0.95, 0.23, 36.67], [-2.79, 2.26, 36.67], [-7.73, -2.21, 35.73], [-8.71, 0.34, 35.73], [-7.19, -0.53, 35.0], [-7.64, -3.96, 35.0], [-2.92, 3.44, 34.27], [-1.95, 0.89, 34.27], [-6.89, -3.58, 33.33], [-7.87, -1.03, 33.33], [-6.35, -1.9, 32.6], [-9.61, -0.76, 32.6], [-2.08, 2.07, 31.87], [-1.1, -0.48, 31.87], [-8.86, -0.38, 30.93], [-7.02, -2.4, 30.93], [-5.5, -3.27, 30.2], [-8.77, -2.13, 30.2], [-1.26, 0.7, 29.48], [-3.07, 2.74, 29.45], [-8.03, -1.75, 28.54], [-6.21, -3.74, 28.52], [-7.51, -0.01, 27.82], [-7.99, -3.53, 27.82], [-3.24, 3.9, 27.04], [-2.24, 1.36, 27.05], [-7.37, -3.15, 26.1], [-8.21, -0.58, 26.21], [-6.51, -1.59, 25.68], [-9.86, -0.3, 25.36], [-2.06, 2.54, 24.56], [-1.4, -0.24, 24.59], [-3.53, -0.89, 43.11], [-4.34, 1.77, 43.11], [-3.33, 0.66, 42.22], [-5.81, 2.29, 42.22], [-6.3, 0.72, 41.51], [-5.43, -1.9, 41.51], [-5.51, 2.78, 40.5], [-3.9, 0.62, 40.5], [-2.28, -0.07, 39.8], [-5.63, 1.02, 39.8], [-5.58, -0.7, 39.04], [-7.3, 1.39, 39.04], [-4.81, 1.42, 38.15], [-3.01, -0.62, 38.15], [-4.31, 3.13, 37.4], [-4.76, -0.3, 37.4], [-4.67, -2.06, 36.67], [-6.51, -0.03, 36.67], [-4.01, 0.08, 35.73], [-4.98, 2.63, 35.73], [-3.46, 1.76, 35.0], [-3.92, -1.67, 35.0], [-6.64, 1.15, 34.27], [-5.67, -1.4, 34.27], [-3.17, -1.29, 33.33], [-4.14, 1.26, 33.33], [-2.62, 0.39, 32.6], [-5.89, 1.53, 32.6], [-5.8, -0.22, 31.87], [-4.83, -2.77, 31.87], [-5.14, 1.91, 30.93], [-3.3, -0.11, 30.93], [-1.78, -0.98, 30.2], [-5.05, 0.16, 30.2], [-4.95, -1.58, 29.49], [-6.81, 0.45, 29.49], [-4.29, 0.56, 28.54], [-2.45, -1.46, 28.53], [-3.77, 2.23, 27.76], [-4.16, -1.19, 27.84], [-6.83, 1.64, 27.14], [-5.95, -0.9, 27.21], [-3.51, -0.75, 26.12], [-4.4, 1.76, 26.04], [-2.91, 0.88, 25.36], [-6.36, 2.1, 25.32], [-6.39, -0.33, 24.47], [-5.27, -2.56, 24.99]], "largest_force_eV_per_A": 0.097}, "notes_on_the_results": {"warnings": ["Alone, the slab of B₆O has states deep in its gap, as a face that isn't fully reconstructed does. Its bare levels, the dipole and the work may therefore be far from a real surface's, and so may the line-up where the crystals hardly bond.", "The joined cell has next to no gap in r²SCAN, so the offsets depend on how the states there are filled.", "The crystals have begun to react or mix, and the values include that. These atoms have lost at least half of their shortest bonds to their own crystal, and are bonded to the other: 1 O of GeO₂ (from Ge to B)."]}, "run_times": ["structure search with the learned potential PET-MAD and D3 (208 atoms): 717 s on 16 vCPUs (AMD EPYC).", "r²SCAN+rVV10 potentials and edges of a bulk crystal in our DFT code, 2 runs (6 to 14 atoms): 4 s each on 16 vCPUs (AMD EPYC).", "HSE06 band edges of a bulk crystal in our DFT code, 2 runs (6 to 14 atoms): 5 to 8 s each on 16 vCPUs (AMD EPYC, Intel Xeon).", "r²SCAN+rVV10 relaxation of a slab in our DFT code, 3 runs (96 to 208 atoms): 59 to 777 s each on 16 vCPUs (AMD EPYC, Intel Xeon).", "r²SCAN+rVV10 single point of a slab in our DFT code, 3 runs (96 to 208 atoms): 74 to 282 s each on 16 vCPUs (Intel Xeon)."]}